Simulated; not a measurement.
{"formula": "La3Cu4P4F2", "space_group": "I4/mmm", "property": "orbital make-up of the electronic states", "method": {"name": "r²SCAN, with Löwdin's projections of the states", "program": "our DFT code", "known_error": "In our tests on 61 crystals, our DFT code and VASP agreed within 0.05 eV on a centre and 1 point on a share nine times in ten, but another choice of orbitals often changes a share by 10 to 60% of itself, and typically moves a centre by 0.1 eV, or by 0.3 for an early metal's d and 0.7 for a metal's p."}, "notes": ["Our DFT code projects the states on free atoms' orbitals, made orthogonal by Löwdin's method, and our own script averages over energy, so counts and shares are approximate.", "A shell's centre is the mean energy of the middle 80% of its filled states, over all its element's atoms, and its marks are the means around their 10% and 90% points. Its count includes its share of the bonds, so a formally empty shell has one too.", "What a shell has below the lowest energy that is counted, as in the 2s bands of N, O and F, is left out, so its count can be short.", "Energies are from the Fermi level, and states are counted down to −12 eV. A shell may have gaps between its marks, so its centre is a mean and needn't be a level. Weight in a distant band can pull a mark far out, and the centre too.", "Densities of states are of both spins, and are converged to about 5%, except beside narrow peaks and in dips. Those at the Fermi level are averaged over about 0.1 eV, so beside a steep edge they take in its tail.", "The rest of the states lies in shells that aren't named, such as most elements' outer s, or in no orbital, as between the atoms. Most metals' empty p shells aren't projected on, so their neighbours' counts and shares take in part of that weight.", "The d shell of La is wide enough to take in part of the neighbours' states, so its weight in the filled states and at the Fermi level can be too high.", "The f shell of La is empty in the free atom, so its count is mixed in from other states, and its weight in the filled states and at the Fermi level depends much on the projection."], "values": {"filled_shells": {"La 5d": {"electrons_per_atom": 1.8, "centre_eV": -3.9, "lower_mark_eV": -9.7, "upper_mark_eV": -0.8}, "La 4f": {"electrons_per_atom": 0.2, "centre_eV": -2.61, "lower_mark_eV": -7.3, "upper_mark_eV": -0.3}, "Cu 3d": {"electrons_per_atom": 9.7, "centre_eV": -3.45, "lower_mark_eV": -4.8, "upper_mark_eV": -1.9}, "P 3p": {"electrons_per_atom": 4.0, "centre_eV": -3.54, "lower_mark_eV": -5.8, "upper_mark_eV": -0.9}, "F 2p": {"electrons_per_atom": 5.5, "centre_eV": -7.27, "lower_mark_eV": -7.9, "upper_mark_eV": -6.5}}, "states_at_the_fermi_level_per_eV_per_atom": 0.18, "mean_states_per_eV_per_atom_in_ranges_from_the_fermi_level": {"−1.5 to 0 eV": 0.41, "−0.3 to 0 eV": 0.23, "0 to 0.3 eV": 0.15, "0 to 1.5 eV": 0.18}, "shares_at_the_fermi_level_percent": {"P 3p": 49, "Cu 3d": 20, "La 5d": 15, "La 4f": 8, "F 2p": 1, "the rest": 7}, "states_at_the_fermi_level_per_eV_per_atom_of_its_element": {"La 5d": 0.12, "La 4f": 0.06, "Cu 3d": 0.11, "P 3p": 0.28, "F 2p": 0.006}}, "structure": {"cell": {"a": 3.919, "c": 28.331}, "sites": [["La", "2a", 0, 0, 0], ["La", "4e", 0, 0, 0.3084], ["Cu", "8g", 0, 0.5, 0.0989], ["P", "4e", 0, 0, 0.1481], ["P", "4e", 0, 0, 0.4465], ["F", "4d", 0, 0.5, 0.25]], "relaxed_in": "r²SCAN", "starting_structure": "a guess, made by putting other elements into another crystal's structure, and relaxing or resizing it with learned potentials"}, "ground_state": {"method": "r²SCAN", "program": "our DFT code", "energy_above_hull_meV_per_atom": 5, "magnetic_order": "none"}, "notes_on_the_results": {"notes": ["Within 1.5 eV of the Fermi level the density of states, per eV and atom and averaged over about 0.1 eV, is highest (0.76) at −1.15 eV. It stays above half of that from −2.18 to −0.88 eV, which reaches beyond those 1.5 eV. Within 1.5 eV of the Fermi level it is lowest (0.14) at +0.30 eV."]}, "run_times": {"this_property": ["Our DFT code, r²SCAN single point with density of states (13 atoms, 9×9×9 k-mesh, 17×17×17 k-mesh for the density of states): 49 s on 16 vCPUs (AMD EPYC)."]}}